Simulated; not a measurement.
{"material": "Pnma CaZrO₃(010) on F-43m GaP(110)", "family": "junctions of semiconductors and insulators", "design": {"substrate": "GaP", "film": "CaZrO3", "fit": 1}, "method": "One abrupt interface between two stoichiometric slabs in vacuum, at 0 K, with the film strained to the substrate. Indices are on the axes of each space group's standard setting. Each crystal was relaxed beforehand in r²SCAN+rVV10 in VASP. The learned potential PET-MAD ranked its faces and endings, and with D3 chose the arrangement, and but for magnetic metals and some other magnets set the film's thinning and inner displacements and each slab's far face, which DFT holds as they are. r²SCAN+rVV10 in our DFT code (PAW, 480 eV, dipole correction) relaxed up to 6 Å on each side of the interface, and the same atoms of each slab alone, for up to three pairs of endings. The values are those of the pair with the highest work of separation less the cost of its two cuts, which is the potential's less what the bare slabs gain in DFT. Band edges are those of the unstrained bulk crystals in HSE06, plus any spin–orbit shift from r²SCAN in VASP, lined up by the atoms' potentials in each slab's middle, and followed to the interface along any field there.", "check_against_measurements": {"summary": "The valence offsets were compared with published measurements on 103 pairs, whatever face was measured, and the conduction offsets on 40, many of them derived from measured gaps. They were 0.91 and 0.93 eV off (root mean square). Half of the valence offsets were within 0.38 eV, but 19 missed by over 1 eV, and the worst by 3.9 eV. Sorted afterwards, those with a face that is said to be made neutral by a partly filled plane, or with a warning of a field, did no better than predicting no change, and those with a gap of over 6 eV were about 1.2 eV off. The work and the dipole are unchecked. About a fifth of the library was added after this comparison: most of its magnets, ordered alloys and semimetals, every crystal of over 24 atoms, and those with Pr, Nd or a noble gas.", "properties": {"valence offset": {"bar": "missed, with a mean error in a change of 0.92 eV, against a bar of 0.35 and 1.76 for predicting no change", "least_change_taken_as_resolved": "0.95 eV"}, "conduction offset": {"bar": "missed, with a mean error in a change of 0.70 eV, against a bar of 0.35 and 1.42 for predicting no change", "least_change_taken_as_resolved": "0.95 eV"}}}, "known_limit": "Our DFT code often warns that a k-mesh, which is shifted off Γ, lacks the crystal's symmetry. For 107 bulk crystals with that warning, the HSE06 gaps were within 0.1 eV of VASP's. Its effect on the slabs is untested.", "warnings": ["Nothing tests how far the two crystals would react in time, or whether this interface could be grown. Other faces, endings or oxygen contents can give very different values."], "substrate": {"formula": "GaP", "space_group": "F-43m", "lattice_lengths_A": [5.434, 5.434, 5.434], "face": "(110)", "cells_in_the_ending": 1, "outer_planes_before_relaxing": "GaP, GaP at 1.9 Å", "on_the_relaxed_bare_face": "each element's outermost atom lies at a depth of 0.0 Å for P and 0.6 Å for Ga", "hse06_gap_eV": 2.21, "r2scan_rvv10_gap_without_spin_orbit_coupling_eV": 1.79, "spin_orbit_coupling_included": true, "bare_ionisation_energy_eV": 5.75, "bare_electron_affinity_eV": 3.54}, "film": {"formula": "CaZrO3", "space_group": "Pnma", "lattice_lengths_A": [5.766, 7.999, 5.572], "face": "(010)", "cells_in_the_ending": 1, "outer_planes_before_relaxing": "O₂, Zr₂ at 0.5 Å, O₂ at 0.9 Å, Ca₂O₂ at 2.5 Å", "on_the_relaxed_bare_face": "each element's outermost atom lies at a depth of 0.0 Å for O, 0.5 Å for Zr and 2.3 Å for Ca", "note": "The lattice lengths are the unstrained crystal's, and the bare levels the strained film's.", "hse06_gap_eV": 5.63, "r2scan_rvv10_gap_without_spin_orbit_coupling_eV": 4.57, "spin_orbit_coupling_included": true, "bare_ionisation_energy_eV": 7.1, "bare_electron_affinity_eV": 1.47}, "fit": "2 cells of CaZrO₃(010) on 3 of GaP(110), with [001] along [001], in 62.6 Å² and 160 atoms; the film is strained by +0.0% and −2.5% in the plane and +0.9% along its normal", "values": {"valence_offset_eV": -3.13, "conduction_offset_eV": 0.29, "work_of_separation_J_per_m2": 1.14, "shortest_distance_across_A": 1.98, "interface_dipole_eV": -1.79, "alignment": "straddling (type I), with the lower conduction edge in GaP and the higher valence edge in GaP"}, "standard_errors": {}, "definitions": {"valence_offset_eV": "The film's valence edge less the substrate's.", "conduction_offset_eV": "The film's conduction edge less the substrate's.", "work_of_separation_J_per_m2": "The energy to part the interface into two relaxed slabs, with the film still strained.", "shortest_distance_across_A": "The shortest distance between an atom of the substrate and one of the film.", "interface_dipole_eV": "How far joining raises the film's levels against the substrate's, from where a common vacuum level puts them."}, "search": ["the learned potential PET-MAD, with D3's dispersion, relaxed 32 placings of 2 pairs of endings, and has a work of separation of 1.13 J/m² for this one", "GaP ends, before relaxing and in one cell of its face, in GaP, GaP at 1.9 Å", "CaZrO₃ ends, before relaxing and in one cell of its face, in O₂, Zr₂ at 0.5 Å, O₂ at 0.9 Å, Ca₂O₂ at 2.5 Å"], "other_endings": ["in the same DFT with CaZrO₃ ending in Ca₂O₂, O₂ at 1.5 Å, Zr₂ at 2.0 Å, O₂ at 2.5 Å, which ranks 0.37 J/m² behind: valence offset −1.70 eV, conduction offset +1.72 eV, dipole −1.76 eV and work of separation 0.77 J/m², with a bare ionisation energy of 5.69 eV for CaZrO₃ and O–Ga nearest across (its joined cell's furthest atom, of Ga, moved 0.63 Å)"], "bonding": "shortest distance across 1.98 Å (O–Ga, the film's atom first); contacts within 1.17 times their covalent radii and 0.7 Å of both atoms' shortest: O–Ga 4.8 per nm² at 1.98–1.99 Å, Zr–P 4.8 per nm² at 2.69–2.85 Å", "structure": {"cell_A": [[0.0, 5.434, 0.0], [-11.528, 0.0, 0.0], [0.0, 0.0, 51.2]], "symbols": "Ga P Ga P Ga P Ga P Ga P Ga P Ga P Ga P Ga P Ga P Ga P Ga P Ga P Ga P Ga P Ga P Ga P Ga P Ga P Ga P Ga P Ga P Ga P Ga P Ga P Ga P Ga P Ga P Ga P Ga P Ca Ca O O O O Zr Zr O O Ca Ca O O O O Zr Zr O O Ca Ca O O O O Zr Zr O O Ca Ca O O O O Zr Zr O O Ca Ca O O O O Zr Zr O O Ca Ca O O O O Zr Zr O O Ca Ca O O O O Zr Zr O O Ca Ca O O O O Zr Zr O O Ca Ca O O O O Zr Zr O O Ca Ca O O O O Zr Zr O O", "substrate_atoms": 60, "positions_from_the_learned_potential_A": [[-5.77, 2.34, 7.21], [-7.69, 1.2, 6.61], [-7.69, 0.0, 8.66], [-5.77, 4.08, 8.75], [-5.76, 2.7, 10.68], [-7.69, 1.34, 10.64], [-7.69, 0.0, 12.58], [-5.76, 4.08, 12.58], [-5.76, 2.72, 14.5], [-7.69, 1.36, 14.5], [-7.69, 0.0, 16.42], [-5.76, 4.08, 16.42], [-5.76, 2.72, 18.34], [-7.69, 1.36, 18.34], [-7.65, 0.0, 20.26], [-5.76, 4.06, 20.29], [-5.77, 2.78, 22.3], [-7.69, 1.39, 22.16], [-7.97, 5.36, 23.94], [-5.76, 4.14, 24.23], [-1.93, 2.34, 7.21], [-3.85, 1.2, 6.61], [-3.84, 0.0, 8.66], [-1.92, 4.08, 8.75], [-1.92, 2.7, 10.68], [-3.84, 1.34, 10.64], [-3.84, 0.0, 12.58], [-1.92, 4.08, 12.58], [-1.92, 2.72, 14.5], [-3.84, 1.36, 14.5], [-3.84, 0.0, 16.42], [-1.92, 4.08, 16.42], [-1.92, 2.72, 18.34], [-3.84, 1.36, 18.34], [-3.86, 0.03, 20.31], [-1.95, 4.08, 20.24], [-1.89, 2.69, 22.14], [-3.85, 1.4, 22.26], [-3.7, 5.35, 24.12], [-1.83, 3.99, 24.05], [-9.61, 2.34, 7.21], [-0.01, 1.2, 6.61], [-0.0, 0.0, 8.66], [-9.61, 4.08, 8.75], [-9.61, 2.7, 10.68], [-0.0, 1.34, 10.64], [0.0, 0.0, 12.58], [-9.61, 4.08, 12.58], [-9.61, 2.72, 14.5], [0.0, 1.36, 14.5], [0.0, 0.0, 16.42], [-9.61, 4.08, 16.42], [-9.61, 2.72, 18.34], [0.0, 1.36, 18.34], [-0.02, 5.39, 20.22], [-9.59, 4.1, 20.2], [-9.63, 2.7, 22.05], [-11.51, 1.34, 22.08], [-11.42, 5.38, 23.92], [-9.68, 3.82, 24.04], [-3.77, 5.06, 44.43], [-0.89, 2.13, 44.43], [-1.55, 0.02, 44.59], [-10.2, 1.73, 44.59], [-2.37, 3.23, 43.05], [-11.01, 3.96, 43.06], [-4.13, 2.25, 42.63], [-1.25, 4.93, 42.63], [-0.2, 1.24, 42.2], [-3.08, 0.5, 42.2], [-10.24, 5.02, 40.58], [-1.59, 2.16, 40.57], [-1.01, 4.37, 40.57], [-3.9, 2.81, 40.57], [-3.0, 0.56, 39.04], [-0.12, 1.18, 39.04], [-1.26, 4.95, 38.58], [-4.14, 2.23, 38.57], [-11.05, 3.9, 38.11], [-2.4, 3.28, 38.11], [-3.83, 4.87, 36.56], [-0.94, 2.32, 36.56], [-1.51, 0.1, 36.56], [-10.14, 1.66, 36.56], [-2.4, 3.28, 35.0], [-11.05, 3.9, 35.01], [-4.14, 2.23, 34.54], [-1.26, 4.95, 34.54], [-0.12, 1.18, 34.08], [-3.0, 0.56, 34.07], [-10.22, 5.03, 32.52], [-1.58, 2.14, 32.52], [-1.01, 4.36, 32.52], [-3.9, 2.81, 32.52], [-2.98, 0.56, 30.97], [-0.1, 1.18, 30.96], [-1.24, 4.95, 30.53], [-4.15, 2.24, 30.53], [-11.05, 3.86, 30.01], [-2.38, 3.3, 30.1], [-3.79, 4.87, 28.61], [-0.94, 2.36, 28.52], [-1.45, 0.15, 28.44], [-10.1, 1.6, 28.37], [-2.55, 3.42, 27.18], [-11.24, 3.66, 26.96], [-4.17, 2.29, 26.58], [-1.28, 4.9, 26.5], [-11.43, 0.86, 25.68], [-3.11, 0.65, 25.86], [-9.54, 5.06, 44.43], [-6.66, 2.13, 44.43], [-7.31, 0.02, 44.59], [-4.43, 1.73, 44.59], [-8.13, 3.23, 43.05], [-5.25, 3.96, 43.06], [-9.9, 2.25, 42.63], [-7.02, 4.93, 42.63], [-5.96, 1.24, 42.2], [-8.84, 0.5, 42.2], [-4.47, 5.02, 40.58], [-7.35, 2.16, 40.57], [-6.78, 4.37, 40.57], [-9.66, 2.81, 40.57], [-8.76, 0.56, 39.04], [-5.88, 1.18, 39.04], [-7.02, 4.95, 38.58], [-9.91, 2.23, 38.57], [-5.28, 3.9, 38.11], [-8.16, 3.28, 38.11], [-9.59, 4.87, 36.56], [-6.7, 2.32, 36.56], [-7.28, 0.1, 36.56], [-4.38, 1.66, 36.56], [-8.16, 3.28, 35.0], [-5.28, 3.9, 35.01], [-9.9, 2.23, 34.54], [-7.02, 4.95, 34.54], [-5.88, 1.18, 34.08], [-8.76, 0.56, 34.07], [-4.46, 5.03, 32.52], [-7.35, 2.14, 32.52], [-6.77, 4.36, 32.52], [-9.67, 2.81, 32.52], [-8.77, 0.56, 31.02], [-5.89, 1.19, 30.95], [-7.04, 4.94, 30.53], [-9.88, 2.21, 30.5], [-5.26, 3.93, 30.14], [-8.17, 3.26, 30.06], [-9.64, 4.77, 28.43], [-6.73, 2.3, 28.48], [-7.38, 0.11, 28.54], [-4.25, 1.67, 28.53], [-8.3, 3.42, 27.02], [-5.36, 3.86, 27.32], [-9.8, 2.19, 26.37], [-6.87, 4.99, 26.63], [-5.9, 1.27, 26.47], [-8.48, 0.72, 25.68]], "relaxed_positions_A": [[-5.77, 2.34, 7.21], [-7.69, 1.2, 6.61], [-7.69, 0.0, 8.66], [-5.77, 4.08, 8.75], [-5.76, 2.7, 10.68], [-7.69, 1.34, 10.64], [-7.69, 0.0, 12.58], [-5.76, 4.08, 12.58], [-5.76, 2.72, 14.5], [-7.69, 1.36, 14.5], [-7.69, 0.0, 16.42], [-5.76, 4.08, 16.42], [-5.76, 2.72, 18.34], [-7.69, 1.36, 18.34], [-7.65, 0.0, 20.26], [-5.75, 4.06, 20.3], [-5.76, 2.78, 22.3], [-7.68, 1.39, 22.17], [-7.93, 5.36, 23.94], [-5.74, 4.12, 24.24], [-1.93, 2.34, 7.21], [-3.85, 1.2, 6.61], [-3.84, 0.0, 8.66], [-1.92, 4.08, 8.75], [-1.92, 2.7, 10.68], [-3.84, 1.34, 10.64], [-3.84, 0.0, 12.58], [-1.92, 4.08, 12.58], [-1.92, 2.72, 14.5], [-3.84, 1.36, 14.5], [-3.84, 0.0, 16.42], [-1.92, 4.08, 16.42], [-1.92, 2.72, 18.34], [-3.84, 1.36, 18.34], [-3.85, 0.03, 20.31], [-1.94, 4.08, 20.25], [-1.89, 2.69, 22.14], [-3.84, 1.4, 22.27], [-3.69, 5.35, 24.13], [-1.82, 3.97, 24.06], [-9.61, 2.34, 7.21], [-0.01, 1.2, 6.61], [-0.0, 0.0, 8.66], [-9.61, 4.08, 8.75], [-9.61, 2.7, 10.68], [-0.0, 1.34, 10.64], [0.0, 0.0, 12.58], [-9.61, 4.08, 12.58], [-9.61, 2.72, 14.5], [0.0, 1.36, 14.5], [0.0, 0.0, 16.42], [-9.61, 4.08, 16.42], [-9.61, 2.72, 18.34], [0.0, 1.36, 18.34], [-0.01, 5.4, 20.22], [-9.59, 4.1, 20.22], [-9.62, 2.71, 22.08], [-11.5, 1.34, 22.1], [-11.42, 5.37, 23.94], [-9.66, 3.83, 24.08], [-3.79, 5.06, 44.46], [-0.91, 2.12, 44.45], [-1.57, 0.02, 44.61], [-10.22, 1.73, 44.61], [-2.38, 3.22, 43.08], [-11.03, 3.95, 43.08], [-4.15, 2.25, 42.65], [-1.27, 4.93, 42.65], [-0.21, 1.24, 42.23], [-3.1, 0.5, 42.23], [-10.25, 5.02, 40.6], [-1.61, 2.16, 40.6], [-1.03, 4.37, 40.6], [-3.91, 2.81, 40.6], [-3.02, 0.56, 39.07], [-0.13, 1.18, 39.07], [-1.28, 4.95, 38.6], [-4.16, 2.23, 38.6], [-11.06, 3.9, 38.13], [-2.42, 3.28, 38.14], [-3.84, 4.87, 36.58], [-0.95, 2.32, 36.58], [-1.53, 0.1, 36.58], [-10.16, 1.66, 36.58], [-2.42, 3.28, 35.03], [-11.06, 3.9, 35.03], [-4.16, 2.23, 34.56], [-1.28, 4.95, 34.56], [-0.14, 1.18, 34.1], [-3.02, 0.56, 34.1], [-10.24, 5.03, 32.55], [-1.6, 2.14, 32.55], [-1.03, 4.36, 32.55], [-3.92, 2.81, 32.55], [-2.99, 0.56, 31.0], [-0.11, 1.18, 30.99], [-1.26, 4.95, 30.55], [-4.16, 2.24, 30.55], [-11.07, 3.86, 30.04], [-2.39, 3.3, 30.13], [-3.8, 4.88, 28.63], [-0.96, 2.37, 28.54], [-1.45, 0.15, 28.47], [-10.11, 1.6, 28.4], [-2.57, 3.43, 27.2], [-11.26, 3.66, 26.97], [-4.19, 2.31, 26.57], [-1.28, 4.9, 26.53], [-11.42, 0.86, 25.69], [-3.11, 0.67, 25.87], [-9.55, 5.06, 44.46], [-6.67, 2.12, 44.45], [-7.33, 0.02, 44.61], [-4.45, 1.73, 44.61], [-8.15, 3.22, 43.08], [-5.27, 3.95, 43.08], [-9.92, 2.25, 42.65], [-7.03, 4.93, 42.65], [-5.98, 1.24, 42.23], [-8.86, 0.5, 42.23], [-4.49, 5.02, 40.6], [-7.37, 2.16, 40.6], [-6.79, 4.37, 40.6], [-9.68, 2.81, 40.6], [-8.78, 0.56, 39.07], [-5.9, 1.18, 39.07], [-7.04, 4.95, 38.6], [-9.92, 2.23, 38.6], [-5.3, 3.9, 38.13], [-8.18, 3.28, 38.14], [-9.61, 4.87, 36.58], [-6.72, 2.32, 36.58], [-7.29, 0.1, 36.58], [-4.39, 1.66, 36.58], [-8.18, 3.28, 35.03], [-5.3, 3.9, 35.03], [-9.92, 2.23, 34.56], [-7.04, 4.95, 34.56], [-5.9, 1.18, 34.1], [-8.78, 0.56, 34.1], [-4.47, 5.03, 32.55], [-7.36, 2.14, 32.55], [-6.79, 4.36, 32.55], [-9.68, 2.81, 32.55], [-8.78, 0.56, 31.05], [-5.9, 1.19, 30.98], [-7.05, 4.94, 30.55], [-9.9, 2.2, 30.51], [-5.28, 3.93, 30.16], [-8.18, 3.26, 30.08], [-9.67, 4.76, 28.45], [-6.73, 2.3, 28.51], [-7.4, 0.12, 28.57], [-4.26, 1.68, 28.55], [-8.31, 3.42, 27.05], [-5.37, 3.87, 27.35], [-9.8, 2.17, 26.39], [-6.89, 4.98, 26.66], [-5.89, 1.26, 26.49], [-8.47, 0.73, 25.69]], "largest_force_eV_per_A": 0.074}, "run_times": ["structure search with the learned potential PET-MAD and D3 (160 atoms): 218 s on 16 vCPUs (Intel Xeon).", "r²SCAN+rVV10 potentials and edges of a bulk crystal in our DFT code, 2 runs (2 to 20 atoms): 3 to 6 s each on 16 vCPUs (AMD EPYC).", "HSE06 band edges of a bulk crystal in our DFT code (2 atoms): 8 s on 16 vCPUs (Intel Xeon).", "HSE06 band edges of a bulk crystal in our DFT code (20 atoms): 22 s on 60 vCPUs (AMD EPYC).", "r²SCAN+rVV10 relaxation of a slab in our DFT code, 5 runs (60 to 160 atoms): 24 to 863 s each on 16 vCPUs (AMD EPYC).", "r²SCAN+rVV10 single point of a slab in our DFT code, 5 runs (60 to 160 atoms): 34 to 186 s each on 16 vCPUs (AMD EPYC, Intel Xeon)."]}